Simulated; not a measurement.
{"series": "Pairs of Mg on a site of Ga with a defect on a site of O in β-Ga2O3, at the charge 0", "what_changes": "the partner", "about": "These values are gathered from the members' own records, and the series may have further members that aren't given here. A pair of members is compared in the methods that have both. The methods disagree on it if two put it in opposite orders, each by more than any stated margin, and it's otherwise too close to tell if one is within that margin. Signs are counted likewise. A percentage is null where the mean size is within the margin. Agreement between methods doesn't show that they're right.", "quantities": [{"quantity": "the relaxation volume, in Å³", "methods_and_checks": ["Plane-wave PAW DFT, from supercells' stresses, with each method on its own lattice. Against measurements, and as a share of their mean size, HSE06 missed the volumes of 12 dopants in Si, Ge, GaAs and diamond by 20% on average, the pressure shifts of 16 levels in Si, Ge, GaAs and InP by 19%, and the traceless dipoles of 6 defects in Si and diamond by 26%, with every clear sign right. Most of those levels' shifts are largely the band's own. No other host was checked, and so no oxide or nitride."], "members": [{"member": "C on a site of O", "HSE06": 6.2, "DD-r²SCAN": 5.8, "r²SCAN": 5.9}, {"member": "Cl on a site of O", "HSE06": 11.9, "DD-r²SCAN": 11.8, "r²SCAN": 12.0, "HSEsol": 11.6}, {"member": "F on a site of O", "HSE06": 3.6, "DD-r²SCAN": 3.3, "r²SCAN": 3.3, "HSEsol": 3.4}], "agreement": {"margin": 0.7, "all methods": {"on_each_member's_sign": {"agree": 3, "disagree": 0}, "on_each_pair's_order": {"agree": 3, "disagree": 0}}, "DD-r²SCAN against HSE06": {"on_each_member's_sign": {"agree": 3, "disagree": 0}, "on_each_pair's_order": {"agree": 3, "disagree": 0}, "mean_difference": -0.267, "mean_absolute_difference_as_percent_of_the_mean_size": 3.7, "mean_absolute_difference_in_changes_between_members_as_percent_of_their_mean_size": 3.6}, "r²SCAN against HSE06": {"on_each_member's_sign": {"agree": 3, "disagree": 0}, "on_each_pair's_order": {"agree": 3, "disagree": 0}, "mean_difference": -0.167, "mean_absolute_difference_as_percent_of_the_mean_size": 3.2, "mean_absolute_difference_in_changes_between_members_as_percent_of_their_mean_size": 4.8}, "HSEsol against HSE06": {"on_each_member's_sign": {"agree": 2, "disagree": 0}, "on_each_pair's_order": {"agree": 1, "disagree": 0}, "mean_difference": -0.25, "mean_absolute_difference_as_percent_of_the_mean_size": 3.2, "mean_absolute_difference_in_changes_between_members_as_percent_of_their_mean_size": 1.2}}}]}